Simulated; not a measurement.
{"material": "I4/m Ti₅Te₄(110) on P-3m1 SbTe(0001)", "family": "metals on semiconductors and insulators", "design": {"substrate": "SbTe", "film": "Ti5Te4", "fit": 1}, "method": "Our DFT code. r²SCAN+rVV10 with PAW at 480 eV and a dipole correction, on two stoichiometric slabs that meet at one interface, in vacuum. A metal's slab is about 12 Å thick, and another's about 18 to 22 Å, or less in the densest crystals. The learned potential PET-MAD, with D3, thins the strained film, relaxes each slab's far face, and searches the placings of a few stored endings. It moves a magnetic metal, and some other magnets, only as a whole, and those thin as a usual metal does. For up to three pairs of endings, DFT then relaxes up to 6 Å on each side of the interface, with the rest of the film rigid, and the same atoms of each slab alone. The values are those of the pair with the highest work of separation less the cost of its two cuts, which is the potential's less what the bare slabs gain in DFT. Band edges are the unstrained bulk crystals' in HSE06, plus spin–orbit shifts from r²SCAN in VASP where an element is as heavy as Cu (in a magnet, only with Se, Br, Te or I). They are lined up by the atoms' potentials in each slab's middle, and followed to the interface along any field there. Where a metal's carriers enter r²SCAN's own bands, they are read just behind the relaxed atoms. The crystals were relaxed once beforehand in VASP's r²SCAN+rVV10, and PET-MAD ranked their faces.", "check_against_measurements": {"summary": "The barriers were compared with published measurements on 249 pairs, whatever face was measured and with a pair's two barriers related by its measured gap, and were 0.45 eV off for electrons and 0.53 for holes (root mean square), with the largest misses on wide gaps. Their differences between two substrates under one metal beat predicting none, though for electrons only narrowly without the gaps of over 5 eV, but those between two metals on one substrate didn't: they were 0.44 eV off against 0.38, though 70% of those measured at 0.2 eV or more had the right sign. The works were compared with those of 62 pairs, mostly from liquid drops on ceramics or glass and then raised by 28% (the median by which the solid metals' calculated surface energies exceed their liquids' measured surface tensions), and were 0.76 J/m² too high on average, most of all on nitrides, SiC and diamond, and their differences were worse than predicting none (1.04 against 0.54 J/m²). The dipole is unchecked. Where two metals' barriers were calculated to differ by 0.65 eV or more, the measured difference was typically a third of that, so a ranking of metals is the calculation's, and may not hold in real contacts. The 25 electron barriers that were calculated at 0.6 eV or less, with 1.5 eV or more for holes, were 0.5 eV too low on average. About a fifth of the library was added after this comparison: most of its magnets, ordered alloys and semimetals, every crystal of over 24 atoms, and those with Pr, Nd or a noble gas. Eleven electron barriers with those metals, seven of them Cr's, were then 0.77 eV off, or 0.43 without Cr on BN, which was 2.2 eV too low. Three more were stopped unfinished.", "properties": {"electron barrier": {"bar": "missed, with an error in a change of substrate of 0.63 eV, against a bar of 0.40 and 1.31 for predicting no change", "least_change_taken_as_resolved": "0.65 eV"}, "hole barrier": {"bar": "missed, with an error in a change of substrate of 0.80 eV, against a bar of 0.40 and 1.71 for predicting no change", "least_change_taken_as_resolved": "0.8 eV"}}, "failed": {"a barrier's change between two metals on one substrate": "an error of 0.44 eV, against a bar of 0.40 and 0.38 for predicting no change", "work of separation": "an error in a change of 1.04 J/m², against a bar of 0.45 and 0.54 for predicting no change"}}, "known_limit": "Against measurements of liquid metals on crystals with a gap, this method's works of separation did worse than predicting no change. They are those of ideal, clean faces, and can be many times the measured ones, above all on diamond, SiC and nitrides.", "no_result": "The band edges of bulk SbTe couldn't be calculated, so no DFT was run on the interface. The electrons did not reach self-consistency.", "run_times": ["structure search with the learned potential PET-MAD and D3 (156 atoms): 240 s on 16 vCPUs (AMD EPYC).", "r²SCAN+rVV10 potentials and edges of a bulk crystal in our DFT code (12 atoms): 6 s on 16 vCPUs (AMD EPYC).", "HSE06 band edges of a bulk crystal in our DFT code (12 atoms): 38 s on 16 vCPUs (AMD EPYC).", "a step, with no result: 763 s on 16 vCPUs (AMD EPYC)."]}